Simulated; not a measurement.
{"formula": "V2Os2Al", "space_group": "I4/mmm", "property": "Bader charges", "method": {"name": "r²SCAN, with Bader's analysis of the density", "program": "our DFT code", "known_error": "In our tests on over 100 crystals, our DFT code's and VASP's mean charges of an element differed by 0.01 e in the median, and by about 0.3 e at most, in perchlorates, where our DFT code's match a calculation with all the electrons."}, "notes": ["A Bader charge is not an oxidation state: in a salt it's usually smaller, and in an alloy it also counts how the atoms share the space.", "Our own script averages the atoms' charges, and gives any maximum of the density on a bond between two like atoms of a non-metal or metalloid to those atoms.", "Electrons between the atoms, as in an electride, count as an atom's unless the density has a maximum there.", "The values leave out spin–orbit coupling."], "values": {"mean_charges_e": {"V": 0.83, "Os": -1.93, "Al": 2.19}, "mean_basin_volumes_Å3": {"V": 10.1, "Os": 21.3, "Al": 4.4}}, "structure": {"cell": {"a": 2.977, "c": 15.144}, "sites": [["V", "4e", 0, 0, 0.1984], ["Os", "4e", 0, 0, 0.396], ["Al", "2a", 0, 0, 0]], "relaxed_in": "r²SCAN", "starting_structure": "a guess, made by putting other elements into another crystal's structure, and relaxing or resizing it with learned potentials"}, "ground_state": {"method": "r²SCAN", "program": "our DFT code", "energy_above_hull_meV_per_atom": 0, "magnetic_order": "none"}, "run_times": {"this_property": ["Our DFT code, r²SCAN single point with Bader charges (5 atoms, 1,600 k-points): 19 s on 4 vCPUs (Intel Xeon)."]}}